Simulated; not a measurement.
{"material": "Pnma Ni₂Si(100) on Fm-3m Rb₂SnCl₆(100)", "family": "metals on semiconductors and insulators", "design": {"substrate": "Rb2SnCl6", "film": "Ni2Si", "fit": 1}, "method": "One abrupt interface between two stoichiometric slabs in vacuum, at 0 K, with the film strained to the substrate. Indices are on the axes of each space group's standard setting. Each crystal was relaxed beforehand in r²SCAN+rVV10 in VASP. The learned potential PET-MAD ranked its faces and endings, and with D3 chose the arrangement, and but for magnetic metals and some other magnets set the film's thinning and inner displacements and each slab's far face, which DFT holds as they are. r²SCAN+rVV10 in our DFT code (PAW, 480 eV, dipole correction) relaxed up to 6 Å on each side of the interface, and the same atoms of each slab alone, for up to three pairs of endings. The values are those of the pair with the highest work of separation less the cost of its two cuts, which is the potential's less what the bare slabs gain in DFT. Band edges are those of the unstrained bulk crystals in HSE06, plus any spin–orbit shift from r²SCAN in VASP, lined up by the atoms' potentials in each slab's middle, and followed to the interface along any field there.", "check_against_measurements": {"summary": "The barriers were compared with published measurements on 249 pairs, whatever face was measured and with a pair's two barriers related by its measured gap, and were 0.45 eV off for electrons and 0.53 for holes (root mean square), with the largest misses on wide gaps. Their differences between two substrates under one metal beat predicting none, though for electrons only narrowly without the gaps of over 5 eV, but those between two metals on one substrate didn't: they were 0.44 eV off against 0.38, though 70% of those measured at 0.2 eV or more had the right sign. The works were compared with those of 62 pairs, mostly from liquid drops on ceramics or glass and then raised by 28% (the median by which the solid metals' calculated surface energies exceed their liquids' measured surface tensions), and were 0.76 J/m² too high on average, most of all on nitrides, SiC and diamond, and their differences were worse than predicting none (1.04 against 0.54 J/m²). The dipole is unchecked. Where two metals' barriers were calculated to differ by 0.65 eV or more, the measured difference was typically a third of that, so a ranking of metals is the calculation's, and may not hold in real contacts. The 25 electron barriers that were calculated at 0.6 eV or less, with 1.5 eV or more for holes, were 0.5 eV too low on average. About a fifth of the library was added after this comparison: most of its magnets, ordered alloys and semimetals, every crystal of over 24 atoms, and those with Pr, Nd or a noble gas. Eleven electron barriers with those metals, seven of them Cr's, were then 0.77 eV off, or 0.43 without Cr on BN, which was 2.2 eV too low. Three more were stopped unfinished.", "properties": {"electron barrier": {"bar": "missed, with an error in a change of substrate of 0.63 eV, against a bar of 0.40 and 1.31 for predicting no change", "least_change_taken_as_resolved": "0.65 eV"}, "hole barrier": {"bar": "missed, with an error in a change of substrate of 0.80 eV, against a bar of 0.40 and 1.71 for predicting no change", "least_change_taken_as_resolved": "0.8 eV"}}, "failed": {"a barrier's change between two metals on one substrate": "an error of 0.44 eV, against a bar of 0.40 and 0.38 for predicting no change", "work of separation": "an error in a change of 1.04 J/m², against a bar of 0.45 and 0.54 for predicting no change"}}, "known_limit": "Against measurements of liquid metals on crystals with a gap, this method's works of separation did worse than predicting no change. They are those of ideal, clean faces, and can be many times the measured ones, above all on diamond, SiC and nitrides. Our DFT code often warns that a k-mesh, which is shifted off Γ, lacks the crystal's symmetry. For 107 bulk crystals with that warning, the HSE06 gaps were within 0.1 eV of VASP's. Its effect on the slabs is untested.", "warnings": ["Nothing tests how far the two crystals would react in time, or whether this interface could be grown. Other faces, endings or oxygen contents can give very different values."], "caution": "Some of these results are doubtful; see the notes after them.", "substrate": {"formula": "Rb2SnCl6", "space_group": "Fm-3m", "lattice_lengths_A": [10.023, 10.023, 10.023], "face": "(100)", "cells_in_the_ending": 1, "outer_planes_before_relaxing": "RbCl, SnCl₄ at 2.5 Å (the cut goes through a plane of Rb₂Cl₂, and leaves it partly filled, with RbCl)", "on_the_relaxed_bare_face": "each element's outermost atom lies at a depth of 0.0 Å for Cl, 0.4 Å for Rb and 2.5 Å for Sn", "hse06_gap_eV": 3.78, "r2scan_rvv10_gap_without_spin_orbit_coupling_eV": 2.93, "spin_orbit_coupling_included": true, "bare_ionisation_energy_eV": 6.73, "bare_electron_affinity_eV": 2.96}, "film": {"formula": "Ni2Si", "space_group": "Pnma", "lattice_lengths_A": [4.913, 3.698, 6.996], "face": "(100)", "cells_in_the_ending": 1, "outer_planes_before_relaxing": "Ni, NiSi at 0.7 Å, NiSi at 1.3 Å, Ni at 2.0 Å", "on_the_relaxed_bare_face": "each element's outermost atom lies at a depth of 0.0 Å for Ni and 0.6 Å for Si", "note": "The lattice lengths are the unstrained crystal's, and the bare levels the strained film's.", "bare_work_function_eV": 4.91}, "fit": "2 cells of Ni₂Si(100) on 1 of Rb₂SnCl₆(100), with [010] along [011], in 50.2 Å² and 96 atoms; the film is strained by +1.3% and −4.2% in the plane and +2.2% along its normal", "values": {"electron_barrier_eV": 0.5, "hole_barrier_eV": 3.27, "work_of_separation_J_per_m2": 0.45, "shortest_distance_across_A": 2.37, "interface_dipole_eV": 1.45}, "standard_errors": {}, "definitions": {"electron_barrier_eV": "The substrate's conduction edge less the Fermi level.", "hole_barrier_eV": "The Fermi level less the substrate's valence edge.", "work_of_separation_J_per_m2": "The energy to part the interface into two relaxed slabs, with the film still strained.", "shortest_distance_across_A": "The shortest distance between an atom of the substrate and one of the film.", "interface_dipole_eV": "How far joining raises the film's levels against the substrate's, from where a common vacuum level puts them."}, "search": ["the learned potential PET-MAD, with D3's dispersion, relaxed 48 placings of 3 pairs of endings, and has a work of separation of 0.55 J/m² for this one", "Rb₂SnCl₆ ends, before relaxing and in one cell of its face, in RbCl, SnCl₄ at 2.5 Å (the cut goes through a plane of Rb₂Cl₂, and leaves it partly filled, with RbCl)", "Ni₂Si ends, before relaxing and in one cell of its face, in Ni, NiSi at 0.7 Å, NiSi at 1.3 Å, Ni at 2.0 Å"], "other_endings": ["in the same DFT with Ni₂Si ending in Ni, Ni at 0.4 Å, NiSi at 1.1 Å, NiSi at 1.7 Å, which ranks 0.16 J/m² behind: electron barrier 0.64 eV, hole barrier 3.13 eV, dipole +1.04 eV and work of separation 0.41 J/m², with a bare work function of 4.64 eV for Ni₂Si and Ni–Cl nearest across (its joined cell's furthest atom, of Si, moved 1.01 Å)", "in the same DFT with Ni₂Si ending in NiSi, NiSi at 0.7 Å, Ni at 1.4 Å, Ni at 1.8 Å, which ranks 0.26 J/m² behind: electron barrier 0.66 eV, hole barrier 3.11 eV, dipole +1.19 eV and work of separation 0.32 J/m², with a bare work function of 4.81 eV for Ni₂Si and Ni–Cl nearest across (its joined cell's furthest atom, of Rb, moved 0.45 Å)"], "bonding": "shortest distance across 2.37 Å (Ni–Cl, the film's atom first); contacts within 1.17 times their covalent radii and 0.7 Å of both atoms' shortest: Ni–Cl 4.0 per nm² at 2.37–2.39 Å, Ni–Rb 4.0 per nm² at 3.59–3.62 Å, Si–Rb 6.0 per nm² at 3.72–3.84 Å", "structure": {"cell_A": [[7.087, 0.0, 0.0], [0.0, 7.087, 0.0], [0.0, 0.0, 48.0]], "symbols": "Rb Cl Sn Cl Cl Cl Cl Cl Rb Rb Cl Sn Cl Cl Cl Cl Cl Rb Rb Cl Sn Cl Cl Cl Cl Cl Rb Rb Cl Sn Cl Cl Cl Cl Cl Rb Ni Ni Si Si Ni Ni Ni Ni Si Si Ni Ni Ni Ni Si Si Ni Ni Ni Ni Si Si Ni Ni Ni Ni Si Si Ni Ni Ni Ni Si Si Ni Ni Ni Ni Si Si Ni Ni Ni Ni Si Si Ni Ni Ni Ni Si Si Ni Ni Ni Ni Si Si Ni Ni", "substrate_atoms": 36, "positions_from_the_learned_potential_A": [[3.53, 0.0, 7.6], [3.54, 3.54, 7.19], [3.54, 3.54, 9.65], [1.82, 5.27, 9.69], [5.27, 1.81, 9.68], [1.82, 1.81, 9.69], [5.27, 5.27, 9.68], [3.55, 3.54, 12.1], [0.0, 3.54, 12.18], [3.55, 7.08, 12.25], [7.09, 7.09, 12.27], [0.0, 0.0, 14.72], [5.36, 1.73, 14.72], [1.73, 5.36, 14.72], [5.36, 5.36, 14.72], [1.73, 1.73, 14.72], [0.0, 0.0, 17.16], [3.54, -0.0, 17.22], [-0.0, 3.54, 17.22], [3.54, 3.54, 17.29], [3.54, 3.54, 19.73], [1.82, 5.27, 19.73], [5.27, 1.82, 19.73], [1.82, 1.82, 19.73], [5.27, 5.27, 19.73], [3.55, 3.54, 22.19], [7.08, 3.54, 22.18], [3.55, 0.0, 22.2], [7.06, 0.0, 22.24], [0.02, 0.0, 24.64], [5.4, 1.72, 24.82], [1.75, 5.37, 24.73], [5.39, 5.38, 24.82], [1.76, 1.71, 24.74], [0.1, 0.0, 27.33], [0.11, 3.55, 26.92], [0.12, 3.54, 40.81], [0.12, 0.98, 40.18], [0.12, 5.77, 40.17], [5.44, 2.31, 40.08], [5.43, 4.51, 39.45], [5.43, 6.92, 38.97], [0.12, 2.86, 38.45], [0.12, 5.37, 37.84], [0.12, 0.59, 37.75], [5.43, 4.1, 37.22], [5.43, 1.8, 37.04], [5.43, 6.41, 36.45], [0.12, 3.38, 35.97], [0.12, 0.88, 35.41], [0.12, 5.68, 35.19], [5.43, 2.14, 34.8], [5.43, 4.43, 34.58], [5.42, 6.92, 34.0], [0.12, 2.89, 33.52], [0.12, 5.36, 32.89], [0.12, 0.57, 32.84], [5.42, 4.12, 32.24], [5.43, 1.8, 32.16], [5.35, 6.41, 31.5], [0.12, 3.37, 31.0], [0.12, 0.93, 30.63], [0.12, 5.67, 30.24], [5.45, 2.18, 29.84], [5.34, 4.48, 29.85], [5.62, 7.0, 29.09], [3.67, 3.54, 40.81], [3.66, 0.98, 40.18], [3.66, 5.77, 40.17], [1.89, 2.31, 40.08], [1.89, 4.51, 39.45], [1.89, 6.92, 38.97], [3.66, 2.86, 38.45], [3.66, 5.37, 37.84], [3.66, 0.59, 37.75], [1.89, 4.1, 37.22], [1.89, 1.8, 37.04], [1.89, 6.41, 36.45], [3.66, 3.38, 35.97], [3.66, 0.88, 35.41], [3.66, 5.68, 35.19], [1.89, 2.14, 34.8], [1.89, 4.43, 34.58], [1.91, 6.92, 34.0], [3.66, 2.84, 33.54], [3.66, 5.32, 32.96], [3.66, 0.54, 32.71], [1.9, 4.12, 32.24], [1.89, 1.8, 32.16], [1.98, 6.41, 31.5], [3.66, 3.26, 31.06], [3.66, 0.91, 30.42], [3.66, 5.92, 29.61], [1.87, 2.18, 29.84], [1.99, 4.48, 29.84], [1.71, 7.01, 29.09]], "relaxed_positions_A": [[3.53, 0.0, 7.6], [3.54, 3.54, 7.19], [3.54, 3.54, 9.65], [1.82, 5.27, 9.69], [5.27, 1.81, 9.68], [1.82, 1.81, 9.69], [5.27, 5.27, 9.68], [3.55, 3.54, 12.1], [0.0, 3.54, 12.18], [3.55, 7.08, 12.25], [7.09, 7.09, 12.27], [0.0, 0.0, 14.72], [5.36, 1.73, 14.72], [1.73, 5.36, 14.72], [5.36, 5.36, 14.72], [1.73, 1.73, 14.72], [0.0, 0.0, 17.16], [3.54, 0.0, 17.22], [0.0, 3.54, 17.22], [3.54, 3.54, 17.29], [3.54, 3.54, 19.73], [1.82, 5.27, 19.73], [5.27, 1.82, 19.73], [1.82, 1.82, 19.73], [5.27, 5.27, 19.73], [3.55, 3.55, 22.18], [7.09, 3.55, 22.22], [3.55, 0.01, 22.27], [7.06, 0.01, 22.26], [0.02, 0.02, 24.68], [5.39, 1.75, 24.78], [1.75, 5.38, 24.72], [5.37, 5.39, 24.81], [1.75, 1.74, 24.71], [0.1, 0.07, 27.31], [0.09, 3.59, 26.9], [0.12, 3.53, 40.85], [0.12, 0.97, 40.22], [0.12, 5.76, 40.21], [5.43, 2.3, 40.12], [5.43, 4.5, 39.49], [5.43, 6.91, 39.01], [0.12, 2.85, 38.49], [0.12, 5.36, 37.88], [0.12, 0.58, 37.79], [5.43, 4.09, 37.26], [5.43, 1.79, 37.08], [5.43, 6.4, 36.49], [0.12, 3.37, 36.01], [0.12, 0.88, 35.45], [0.12, 5.67, 35.23], [5.43, 2.13, 34.84], [5.43, 4.42, 34.62], [5.42, 6.94, 34.01], [0.12, 2.83, 33.53], [0.12, 5.31, 32.95], [0.12, 0.5, 32.79], [5.42, 4.11, 32.27], [5.43, 1.79, 32.16], [5.4, 6.37, 31.51], [0.12, 3.4, 30.98], [0.12, 0.94, 30.62], [0.12, 5.68, 30.13], [5.43, 2.17, 29.86], [5.31, 4.49, 29.84], [5.62, 7.04, 29.08], [3.66, 3.53, 40.85], [3.66, 0.97, 40.22], [3.66, 5.76, 40.21], [1.89, 2.3, 40.12], [1.89, 4.5, 39.49], [1.89, 6.91, 39.01], [3.66, 2.85, 38.49], [3.66, 5.36, 37.88], [3.66, 0.58, 37.79], [1.89, 4.09, 37.26], [1.89, 1.79, 37.08], [1.89, 6.4, 36.49], [3.66, 3.37, 36.01], [3.66, 0.88, 35.45], [3.66, 5.67, 35.23], [1.89, 2.13, 34.84], [1.89, 4.42, 34.62], [1.91, 6.94, 34.01], [3.66, 2.79, 33.56], [3.66, 5.3, 32.99], [3.66, 0.48, 32.66], [1.91, 4.11, 32.27], [1.89, 1.79, 32.16], [1.93, 6.37, 31.51], [3.66, 3.27, 31.08], [3.66, 0.87, 30.41], [3.66, 5.94, 29.41], [1.9, 2.17, 29.85], [2.01, 4.49, 29.84], [1.7, 7.04, 29.08]], "largest_force_eV_per_A": 0.074}, "notes_on_the_results": {"warnings": ["Rb₂SnCl₆'s bare levels, and so the dipole, are those of its partly filled plane, and may be far from a real surface's. So may the line-up, where the crystals hardly bond."]}, "run_times": ["structure search with the learned potential PET-MAD and D3 (96 atoms): 334 s on 16 vCPUs (AMD EPYC).", "r²SCAN+rVV10 potentials and edges of a bulk crystal in our DFT code (9 atoms): 10 s on 16 vCPUs (AMD EPYC).", "HSE06 band edges of a bulk crystal in our DFT code (9 atoms): 7 s on 16 vCPUs (AMD EPYC).", "r²SCAN+rVV10 relaxation of a slab in our DFT code, 7 runs (36 to 96 atoms): 22 to 212 s each on 16 vCPUs (AMD EPYC, Intel Xeon).", "r²SCAN+rVV10 single point of a slab in our DFT code, 7 runs (36 to 96 atoms): 37 to 572 s each on 16 vCPUs (AMD EPYC)."]}